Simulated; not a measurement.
{"property": "wetting of a surface by a metal: the energies of its first pseudomorphic layers", "metal": "Ag", "substrate": "bare TaC(100)", "series": ["Whole layers on bare TaC(100), by the metal", "Whole layers of Ag, by the substrate"], "slab": "The slab was cut from the bulk crystal, with 8 atomic layers. The lowest 2 are held at the bulk's places. Its cell has 16 atoms. ", "method": "Plane-wave PAW DFT, with a dipole correction, a 15×15 k-mesh and 0.15 eV of Gaussian smearing, from which the energies are extrapolated to none. r²SCAN+rVV10 (cutoff 450 eV) chose the structures. PBEsol (420 eV), rev-vdW-DF2 (420 eV) and RPBE (420 eV) relaxed those again wherever they give a value, with no wider search. All are on r²SCAN+rVV10's lattice. In the DFT code each final energy had a search for lower electronic states with collinear spins, which doesn't try every magnetic order. There is no spin–orbit, zero-point or thermal term, and no vibrations were calculated. The free atom is in each method's lowest state, which needn't be the real atom's.", "search": "Each layer has one atom in the face's smallest cell. It was relaxed from several symmetric places on each of the lowest stacks so far. Each method then relaxed the best again from a shifted start with no symmetry, while the other places may be saddles. The face's smallest cell allows nothing with a longer period, such as a slightly denser or looser layer, a dislocation, a ripple, or an alloy or antiferromagnetic order within a layer, any of which could lie lower. The clean face is unreconstructed too, which favours wetting where the real one reconstructs.", "definitions": "A layer's energy is the best stack's with it less the best without it, for each atom, over the unstrained bulk metal. If the first is negative, a whole layer is lower than large islands on this bare surface, so the metal wets it in equilibrium. If it's positive, this pseudomorphic layer alone doesn't wet.", "known_errors": "This method missed our own mark against measurements. In r²SCAN+rVV10 the first layer's sign gave the observed growth in 29 of 35 pairs, and wrongly said 'wets' in 1 and 'does not wet' in 5, while guessing that metals alone are wetted gets 29. Most of the latter misses are cobalt's. Real growth needn't be in equilibrium, and no nitride or carbide was among those pairs. On twelve of their own faces, metals' layers, which should be zero, were within 0.04 eV of it (about 1% of their cohesive energies). The smallest cell can hold a layer that isn't stable. ", "layers'_energies_over_the_bulk_metal_eV": {"layer 1": {"r²SCAN+rVV10": 0.52, "PBEsol": 0.46, "rev-vdW-DF2": 0.39, "RPBE": 0.35}, "layer 2": {"r²SCAN+rVV10": -0.11, "PBEsol": -0.11, "rev-vdW-DF2": -0.09, "RPBE": -0.08}, "layer 3": {"r²SCAN+rVV10": -0.03, "PBEsol": -0.02, "rev-vdW-DF2": -0.04, "RPBE": -0.06}}, "agreement_on_the_sign": {"layer 1": "all 4 methods agree", "layer 2": "all 4 methods agree", "layer 3": "too close to tell, as a value is within 0.04 eV of zero"}, "first_layer's_change_of_the_surface_energy_J_per_m2": {"r²SCAN+rVV10": 0.84, "PBEsol": 0.74, "rev-vdW-DF2": 0.62, "RPBE": 0.56}, "first_layer's_binding_against_free_atoms_eV": {"r²SCAN+rVV10": 2.65, "PBEsol": 2.63, "rev-vdW-DF2": 2.38, "RPBE": 1.67}, "free_atom's_unpaired_electrons": {"r²SCAN+rVV10": 1.0, "PBEsol": 1.0, "rev-vdW-DF2": 1.0, "RPBE": 1.0}, "bulk_metal_cohesive_energy_eV": {"r²SCAN+rVV10": 3.17, "PBEsol": 3.09, "rev-vdW-DF2": 2.77, "RPBE": 2.02}, "in_r²SCAN+rVV10": {"surface_cell_ang": [[2.62, -1.747], [1.747, 2.62]], "bulk_metal": "fcc, with a = 4.077 Å", "principal_strains_of_the_layers_percent": {"against its own fcc (100)": [9.2, 9.2], "against bcc (100) at the same volume per atom": [-2.7, -2.7]}, "clean_slab": {"work_function_eV": 3.68}, "with 1 layer": {"neighbours_beneath_from_the_first_layer_up": ["1 C at 2.27 Å, and straight above C at a depth of 2.27 Å"], "top_layer's_other_places_over_this_one_eV": {"1 Ta at 2.85 Å, and straight above Ta at a depth of 2.85 Å": 0.34}, "bader_charges_from_the_first_layer_up_e": [-0.04], "Hirshfeld_moments_from_the_first_layer_up_muB": [0.0], "top_layer's_d_band_centre_within_-10_to_8_eV_of_the_Fermi_level_eV": -4.15, "work_function_eV": 4.69, "atoms_ang": ["Ta 0.000 0.000 2.000", "C 2.184 0.437 2.000", "C 0.000 0.000 4.227", "Ta 2.184 0.437 4.227", "Ta 0.000 0.000 6.463", "C 2.184 0.437 6.452", "C 0.000 0.000 8.661", "Ta 2.184 0.437 8.706", "Ta 0.000 0.000 10.882", "C 2.184 0.437 10.927", "C 0.000 0.000 13.126", "Ta 2.184 0.437 13.136", "Ta 0.000 0.000 15.341", "C 2.184 0.437 15.382", "Ta 2.184 0.437 17.506", "C 0.000 0.000 17.594", "Ag 0.000 0.000 19.860"]}, "with 2 layers": {"neighbours_beneath_from_the_first_layer_up": ["1 C at 2.25 Å, and straight above C at a depth of 2.25 Å", "4 Ag at 2.78 Å, and straight above Ta at a depth of 4.04 Å"], "bader_charges_from_the_first_layer_up_e": [0.01, -0.02], "Hirshfeld_moments_from_the_first_layer_up_muB": [0.0, 0.0], "top_layer's_d_band_centre_within_-10_to_8_eV_of_the_Fermi_level_eV": -4.27, "work_function_eV": 3.93, "atoms_ang": ["Ta 0.000 0.000 2.000", "C 2.184 0.437 2.000", "C 0.000 0.000 4.227", "Ta 2.184 0.437 4.227", "Ta 0.000 0.000 6.460", "C 2.184 0.437 6.454", "C 0.000 0.000 8.661", "Ta 2.184 0.437 8.706", "Ta 0.000 0.000 10.881", "C 2.184 0.437 10.925", "C 0.000 0.000 13.126", "Ta 2.184 0.437 13.130", "Ta 0.000 0.000 15.338", "C 2.184 0.437 15.378", "Ta 2.184 0.437 17.484", "C 0.000 0.000 17.603", "Ag 0.000 0.000 19.850", "Ag 2.184 0.437 21.519"]}, "with 3 layers": {"neighbours_beneath_from_the_first_layer_up": ["1 C at 2.25 Å, and straight above C at a depth of 2.25 Å", "4 Ag at 2.83 Å, and straight above Ta at a depth of 4.08 Å", "4 Ag at 2.81 Å, and straight above Ag at a depth of 3.46 Å"], "bader_charges_from_the_first_layer_up_e": [-0.01, 0.0, -0.02], "Hirshfeld_moments_from_the_first_layer_up_muB": [0.0, 0.0, 0.0], "top_layer's_d_band_centre_within_-10_to_8_eV_of_the_Fermi_level_eV": -4.25, "work_function_eV": 4.17, "atoms_ang": ["Ta 0.000 0.000 2.000", "C 2.184 0.437 2.000", "C 0.000 0.000 4.227", "Ta 2.184 0.437 4.227", "Ta 0.000 0.000 6.457", "C 2.184 0.437 6.453", "C 0.000 0.000 8.658", "Ta 2.184 0.437 8.705", "Ta 0.000 0.001 10.882", "C 2.184 0.437 10.920", "C 0.000 0.001 13.124", "Ta 2.184 0.438 13.122", "Ta 0.001 0.001 15.338", "C 2.184 0.438 15.374", "Ta 2.184 0.438 17.493", "C 0.001 0.001 17.580", "Ag 2.622 -1.744 19.826", "Ag 4.806 -1.307 21.574", "Ag 6.990 -0.870 23.281"]}}, "run_times": ["r²SCAN+rVV10 relaxation of a clean slab (16 atoms): 367 s on 16 vCPUs (Intel Xeon).", "r²SCAN+rVV10 relaxation of whole layers, with the search for lower states, in the DFT code, 9 runs (17 to 19 atoms): 125 to 1,111 s each on 16 vCPUs (AMD EPYC, Intel Xeon).", "r²SCAN+rVV10 relaxation of whole layers from a shifted start, with no symmetry, in the DFT code, 7 runs (17 to 19 atoms): 81 to 260 s each on 16 vCPUs (AMD EPYC, Intel Xeon).", "PBEsol relaxation of a clean slab (16 atoms): 26 s on 16 vCPUs (Intel Xeon).", "PBEsol relaxation of whole layers, with the search for lower states, in the DFT code, 3 runs (17 to 19 atoms): 63 to 231 s each on 16 vCPUs (AMD EPYC, Intel Xeon).", "PBEsol relaxation of whole layers from a shifted start, with no symmetry, in the DFT code, 3 runs (17 to 19 atoms): 58 to 167 s each on 16 vCPUs (AMD EPYC, Intel Xeon).", "rev-vdW-DF2 relaxation of a clean slab (16 atoms): 38 s on 16 vCPUs (Intel Xeon).", "rev-vdW-DF2 relaxation of whole layers, with the search for lower states, in the DFT code, 3 runs (17 to 19 atoms): 82 to 451 s each on 16 vCPUs (AMD EPYC, Intel Xeon).", "rev-vdW-DF2 relaxation of whole layers from a shifted start, with no symmetry, in the DFT code, 3 runs (17 to 19 atoms): 69 to 75 s each on 16 vCPUs (AMD EPYC, Intel Xeon).", "RPBE relaxation of a clean slab (16 atoms): 18 s on 16 vCPUs (AMD EPYC).", "RPBE relaxation of whole layers, with the search for lower states, in the DFT code, 3 runs (17 to 19 atoms): 81 to 366 s each on 16 vCPUs (AMD EPYC, Intel Xeon).", "RPBE relaxation of whole layers from a shifted start, with no symmetry, in the DFT code, 3 runs (17 to 19 atoms): 55 to 169 s each on 16 vCPUs (AMD EPYC, Intel Xeon).", "r²SCAN+rVV10 single point of a clean slab, with the search for lower states, in the DFT code (16 atoms): 154 s on 16 vCPUs (AMD EPYC).", "r²SCAN+rVV10 states of a free atom in the DFT code (1 atoms): 28 s on 8 vCPUs (AMD EPYC).", "r²SCAN+rVV10 relaxation of a bulk metal in the DFT code (1 atoms): 8 s on 8 vCPUs (AMD EPYC).", "PBEsol single point of a clean slab, with the search for lower states, in the DFT code (16 atoms): 288 s on 16 vCPUs (Intel Xeon).", "PBEsol states of a free atom in the DFT code (1 atoms): 9 s on 8 vCPUs (AMD EPYC).", "PBEsol relaxation of a bulk metal in the DFT code (1 atoms): 8 s on 8 vCPUs (AMD EPYC).", "rev-vdW-DF2 single point of a clean slab, with the search for lower states, in the DFT code (16 atoms): 115 s on 16 vCPUs (AMD EPYC).", "rev-vdW-DF2 states of a free atom in the DFT code (1 atoms): 23 s on 8 vCPUs (AMD EPYC).", "rev-vdW-DF2 relaxation of a bulk metal in the DFT code (1 atoms): 6 s on 8 vCPUs (AMD EPYC).", "RPBE single point of a clean slab, with the search for lower states, in the DFT code (16 atoms): 131 s on 16 vCPUs (AMD EPYC).", "RPBE states of a free atom in the DFT code (1 atoms): 10 s on 8 vCPUs (AMD EPYC).", "RPBE relaxation of a bulk metal in the DFT code (1 atoms): 8 s on 8 vCPUs (AMD EPYC)."]}